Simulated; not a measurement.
{"formula": "Na2Pb2(CO3)3", "space_group": "Amm2", "property": "band gap", "method": {"name": "HSE06, without phonons or spin–orbit coupling, but for the values that name the coupling", "program": "dft", "known_error": "In our tests on 56 compounds of Tl, Pb or Bi, HSE06 without spin–orbit coupling missed the measured gap by 0.5 eV on average, and was usually too wide."}, "notes": ["The change that spin–orbit coupling makes to the gap is from HSE06 made self-consistent with it.", "In our tests on 16 gaps under 4 eV, HSE06 with the coupling was 0.2 eV narrower than measured on average, and it can be 1 eV narrower in an ionic crystal.", "Coordinates of k are in the reciprocal axes of the conventional cell."], "values": {"band_gap_eV": 4.86, "gap_type": "indirect", "valence_top_at": "zone-boundary point k = (0.5, 1, 0)", "conduction_bottom_at": "zone-boundary point k = (0.5, 0, 0)", "least_direct_gap_eV": 5.38, "least_direct_gap_at": "zone-boundary point k = (0.5, 0, 0)", "band_gap_with_spin_orbit_eV": 4.46, "least_direct_gap_with_spin_orbit_eV": 4.71}, "structure": {"cell": {"a": 5.142, "b": 11.768, "c": 7.443}, "sites": [["Na", "2a", 0, 0, 0], ["Na", "2b", 0.5, 0, 0.3006], ["Pb", "4d", 0, 0.216, 0.4147], ["C", "2a", 0, 0, 0.6163], ["C", "4e", 0.5, 0.1917, 0.0697], ["O", "2a", 0, 0, 0.4401], ["O", "4d", 0, 0.0949, 0.6997], ["O", "4e", 0.5, 0.2123, 0.487], ["O", "8f", 0.283, 0.143, 0.1106]], "relaxed_in": "r²SCAN", "starting_structure": "a guess, made by putting other elements into another crystal's structure, and relaxing or resizing it with learned potentials"}, "ground_state": {"method": "r²SCAN", "program": "dft", "energy_above_hull_meV_per_atom": 1, "band_gap_eV": 4.11, "band_gap_with_spin_orbit_eV": 3.72, "magnetic_order": "none"}, "run_times": {"this_property": ["HSE06 single point with band energies, 2 runs (16 atoms, 36 k-points): 15 s (bands at 2 k-points) and 20 s (bands at 6 k-points) on 16 vCPUs (AMD EPYC).", "HSE06+SOC single point with band energies (16 atoms, 36 k-points, bands at 2 k-points): 99 s on 16 vCPUs (AMD EPYC).", "Together these used 36 vCPU-minutes."]}}